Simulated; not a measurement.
{"formula": "YAuOSe", "space_group": "P4/nmm", "property": "Bader charges", "method": {"name": "r²SCAN, with Bader's analysis of the density", "program": "our DFT code", "known_error": "In our tests on over 100 crystals, our DFT code's and VASP's mean charges of an element differed by 0.01 e in the median, and by about 0.3 e at most, in perchlorates, where our DFT code's match a calculation with all the electrons."}, "notes": ["A Bader charge is not an oxidation state: in a salt it's usually smaller, and in an alloy it also counts how the atoms share the space.", "Our own script averages the atoms' charges, and gives any maximum of the density on a bond between two like atoms of a non-metal or metalloid to those atoms.", "The values leave out spin–orbit coupling."], "caution": "The crystal's structure or ground state is in some doubt; see the notes after the results.", "values": {"mean_charges_e": {"Y": 2.16, "Au": 0.07, "O": -1.42, "Se": -0.82}, "mean_basin_volumes_Å3": {"Y": 13.7, "Au": 20.1, "O": 12.8, "Se": 26.8}}, "structure": {"origin_choice": 2, "cell": {"a": 3.916, "c": 9.56}, "sites": [["Y", "2c", 0.25, 0.25, 0.3843], ["Au", "2a", 0.75, 0.25, 0], ["O", "2b", 0.75, 0.25, 0.5], ["Se", "2c", 0.25, 0.25, 0.7837]], "relaxed_in": "r²SCAN", "starting_structure": "a guess, made by putting other elements into a known structure and scaling its cell"}, "ground_state": {"method": "r²SCAN", "program": "our DFT code", "energy_above_hull_meV_per_atom": 162, "magnetic_order": "none"}, "notes_on_the_results": {"notes": ["The remaining notes are on the crystal's structure and ground state.", "In our tests on compounds of Rh, Ir, Pd, Pt or Au with oxygen or a halogen, so narrow a gap in r²SCAN was typically 45 to 65% narrower than HSE06's, which may itself be too wide."]}, "run_times": {"this_property": ["Our DFT code, r²SCAN single point with Bader charges (8 atoms, 256 k-points): 13 s on 4 vCPUs (AMD EPYC)."]}}